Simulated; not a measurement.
{"property": "local vibrational modes of a defect", "host": "β-Si₃N₄", "formula": "Si3N4", "defect": "B on a site of Si paired with C on a site of Si", "symbol": "B_Si–C_Si", "charge": "+1", "space_group_of_the_host": "P6_3/m", "series": ["Local modes of C on a site of Si paired with another defect, in β-Si₃N₄", "Local modes of B_Si–C_Si in β-Si₃N₄, by charge", "Local modes of B_Si–C_Si(+1) across hosts"], "method": "Every value is calculated by DFT, and not measured, in the plane-wave PAW program VASP 6.6.1, and is in the meta-GGA r²SCAN unless it's under another method's name. The cell has 84 sites, on the lattice of r²SCAN in our DFT code, with one mean-value k-point, a cutoff of 500 eV and the PAW files B_GW, C_GW_new, N_GW_new and Si. Its charge has a uniform background, and its forces no correction for that. Each run began with a rough one in PBEsol, from neutral atoms, whose mismatch in charge can set off a BRMIX warning there. The form and spin that it starts from were the lowest at this charge in HSE06, in a search of many sites, shapes and spins in our DFT code, on an earlier build, in which this charge is stable for some Fermi levels. That leaves out states whose carrier spreads into the host's bands. Such a search misses a lower form in about 4% of cases. r²SCAN relaxed that start, and moved each light atom (C#1 and B#2) by ±0.02 Å along three axes. The other force constants began as the perfect supercell's in r²SCAN, with guessed springs for new bonds. Those that a local mode needs were then calculated, by further moves along it, until at least 95% of it lay along calculated moves. That analysis is by our own code. To compare methods, the screened hybrid HSE06 and the GGAs PBEsol and RPBE were each set to relax the defect in that cell, and to move it there along the highest of those modes, up to three (only the highest of a degenerate set), allowing for a small change in their shape. All keep that one lattice. Each method's own would change its values. There is no dispersion term, spin–orbit coupling, temperature or zero-point expansion of the lattice.", "lab_check": "For modes of heavier atoms, r²SCAN passed a check against 45 measured lines in semiconductors, with none in an oxide. It found no mode for one. Its harmonic values of the rest were 2.0% off on average and 9% at worst, and its changes between defects in one host were 8% off, with the right sign in 269 of the 270 that were over 3%. HSE06 was about 2% off, and PBEsol and RPBE 3 to 4% too low. Over both H and heavier atoms, 45 isotope shifts were 4.6% off. Most of the measured lines were read in abstracts, reviews and tables, and no mode in a gap of the host's bands was among them.", "known_error": "In 95 defects in oxides, nitrides and other crystals with wide gaps, a cell of about twice this size changed local modes by 0.5% on average and 2.6% at most, but for one that relaxed otherwise. A 2×2×2 k-mesh changed those of about 120 defects by 0.2% on average and 3% at most. Harder PAW files at 950 eV changed 115 defects' modes by 0.5% on average and 7% at most. Moving every atom changed three defects' by at most 0.2%. A mode near a band's edge can count as local in one cell and not in another, and one can be missed if it's weakly localised, above all in a gap, or if it lies mostly on a displaced neighbour. Under 1,000 cm⁻¹ HSE06's values, which come from its forces, are now and then rough. ", "definitions": "A local mode here lies outside the perfect crystal's phonon bands (over 1% above their top, or in a gap and 2.5% clear of them), and has at least 30% of its kinetic energy on the light atoms and their neighbours. The defect's other atoms may have modes of their own, which are given apart, and only where they were calculated and lie over 2% above the bands. The point group is that of the atoms within about 3 Å of the defect, to 0.05 Å. Modes that it makes degenerate are given as one, at their mean, since the cell's shape and its k-points can split them, and can lower the point group too. Wavenumbers are harmonic unless they're called anharmonic, and are for each element's commonest isotope. Whether a mode shows in infrared absorption or Raman scattering isn't calculated. A light atom's force constants and own wavenumbers are with every other atom held, along its three principal axes, and aren't lines of a spectrum. Its quartiles are those of the wavenumbers among which its kinetic energy along that axis is shared once all atoms move. Inside the host's bands these are rough, since they rest mostly on the perfect crystal's force constants, and are no sharp lines. A small v is a vacancy.", "notes": ["It may have further local modes, whose calculation didn't settle.", "HSE06 has no value for a mode that may mix strongly with others in that method, or that it found unstable.", "PBEsol has no value for a mode that may mix strongly with others in that method, or that it found unstable.", "RPBE has no value for a mode that may mix strongly with others in that method, or that it found unstable."], "structure_in_r²SCAN": {"shape": "One C lies 0.69 Å from a 4-fold site of Si, with 3 N at 1.38 to 1.40 Å. One B lies on a 4-fold site of Si, with 4 N at 1.56 to 1.59 Å. Those two atoms are 3.80 Å apart.", "point_group": "Cs", "atoms_Å": {"C#1": "0.000 0.000 0.000", "B#2": "3.759 -0.564 0.001", "N#3": "-0.752 -1.155 -0.006", "N#4": "0.364 0.583 -1.220", "N#5": "0.361 0.579 1.226", "N#6": "3.441 0.966 -0.002", "N#7": "4.443 -1.032 -1.349", "N#8": "4.439 -1.032 1.357", "N#9": "2.445 -1.466 0.004", "Si#10": "1.851 -3.156 0.001", "N#11": "-3.193 -1.105 -1.489", "N#12": "0.602 0.641 -4.266"}, "largest_force_left_eV/Å": 0.007}, "electrons_in_r²SCAN": {"net_spin_μB": 2, "moments_in_the_atoms'_spheres_μB": {"N#7": 0.1, "N#8": 0.1, "N#9": 1.12}, "least_gap_within_one_spin_at_the_k_point_eV": 1.23, "energies_of_other_net_spins_above_it_unrelaxed_eV": {"0 μB, with every electron paired (opposed spins weren't tried, and may lie lower)": 1.09, "4 μB": 3.55}}, "top_of_the_host's_phonon_bands_in_r²SCAN": "1121 cm⁻¹, from the force constants of a perfect cell of 168 sites. Those lack the long-range field of the longest longitudinal optical waves, which may lie higher, or in a gap. Without that field a gap among the optical bands can also close, and a mode in it then isn't listed.", "local_modes": [{"r²SCAN_wavenumber_cm⁻¹": 1281, "degeneracy": 1, "lies": "14% above the host's phonon bands", "motion": "It mainly stretches N#3–C#1.", "shares_of_its_kinetic_energy": {"C#1": 0.63, "N#3": 0.22, "N#4": 0.03, "N#5": 0.03}, "moves_for_a_longest_of_1": {"C#1": "0.48 0.88 -0.02", "N#3": "-0.33 -0.44 0.00", "N#4": "-0.06 -0.19 0.05", "N#5": "-0.06 -0.19 -0.03", "N#11": "0.07 -0.03 0.05"}, "changes_of_bonds_with_those_moves": {"C#1–N#3": 1.55, "C#1–N#4": -0.65, "C#1–N#5": -0.59}, "direction_of_C#1's_move": "89° from the c axis", "isotopes_in_r²SCAN": [{"change": "¹³C in place of ¹²C at C#1", "wavenumber_cm⁻¹": 1250, "shift_cm⁻¹": -31.1}, {"change": "¹⁵N in place of ¹⁴N at N#3", "wavenumber_cm⁻¹": 1272, "shift_cm⁻¹": -9.1}], "by_method_cm⁻¹": {"r²SCAN": 1281, "HSE06": 1312, "PBEsol": 1286, "RPBE": 1279, "r²SCAN with harder PAW files at 950 eV": 1287}, "methods'_range_as_%_of_their_mean": 2.5}, {"r²SCAN_wavenumber_cm⁻¹": 1216, "degeneracy": 1, "lies": "8% above the host's phonon bands", "shares_of_its_kinetic_energy": {"C#1": 0.62, "N#4": 0.11, "N#5": 0.1, "N#3": 0.04}, "moves_for_a_longest_of_1": {"C#1": "0.01 0.01 1.00", "N#3": "-0.01 -0.02 -0.22", "N#4": "0.07 0.05 -0.38", "N#5": "-0.07 -0.05 -0.36", "N#12": "0.00 0.01 0.06"}, "changes_of_bonds_with_those_moves": {"C#1–N#4": 1.24, "C#1–N#5": -1.23}, "direction_of_C#1's_move": "1° from the c axis", "isotopes_in_r²SCAN": [{"change": "¹³C in place of ¹²C at C#1", "wavenumber_cm⁻¹": 1187, "shift_cm⁻¹": -28.6}], "by_method_cm⁻¹": {"r²SCAN": 1216, "HSE06": 1246, "PBEsol": 1232, "RPBE": 1220, "r²SCAN with harder PAW files at 950 eV": 1221}, "methods'_range_as_%_of_their_mean": 2.4}, {"r²SCAN_wavenumber_cm⁻¹": 818, "degeneracy": 1, "lies": "in the gap between the host's phonon bands, from 735 to 854 cm⁻¹", "shares_of_its_kinetic_energy": {"B#2": 0.2, "N#8": 0.15, "N#11": 0.12, "N#7": 0.12, "N#12": 0.07}, "moves_for_a_longest_of_1": {"C#1": "-0.05 0.01 0.02", "B#2": "0.06 0.16 -0.98", "N#3": "0.01 0.04 0.07", "N#4": "0.05 0.13 -0.07", "N#5": "-0.03 -0.19 0.01", "N#6": "0.01 -0.09 -0.17", "N#7": "-0.27 0.15 0.61", "N#8": "0.25 -0.17 0.72", "N#9": "-0.12 -0.20 0.00", "Si#10": "0.03 0.06 0.01", "N#11": "0.11 -0.06 0.67", "N#12": "0.03 -0.11 -0.52"}, "changes_of_bonds_with_those_moves": {"C#1–N#4": 0.16, "B#2–N#6": -0.24, "B#2–N#7": -1.49, "B#2–N#8": 1.63, "B#2–N#9": 0.35}, "isotopes_in_r²SCAN": [{"change": "¹⁰B in place of ¹¹B at B#2", "wavenumber_cm⁻¹": 824, "shift_cm⁻¹": 5.9}]}, {"r²SCAN_wavenumber_cm⁻¹": 786, "degeneracy": 1, "lies": "in the gap between the host's phonon bands, from 735 to 854 cm⁻¹", "motion": "It's mostly a motion of other atoms, with under a tenth of its kinetic energy on C#1 and B#2.", "shares_of_its_kinetic_energy": {"N#9": 0.45, "N#8": 0.11, "Si#10": 0.11, "B#2": 0.09, "N#7": 0.07}, "moves_for_a_longest_of_1": {"C#1": "-0.08 0.06 0.01", "B#2": "0.48 0.18 0.07", "N#3": "0.03 -0.04 -0.08", "N#4": "0.03 0.09 0.05", "N#5": "0.03 -0.07 0.03", "N#7": "-0.14 0.07 0.36", "N#8": "-0.17 0.09 -0.45", "N#9": "-0.47 -0.88 0.01", "Si#10": "0.11 0.32 -0.01", "N#11": "0.01 0.00 -0.11", "N#12": "0.00 -0.03 0.05"}, "changes_of_bonds_with_those_moves": {"B#2–N#7": -0.48, "B#2–N#8": -0.7, "B#2–N#9": 1.38}, "isotopes_in_r²SCAN": [{"change": "¹⁰B in place of ¹¹B at B#2", "wavenumber_cm⁻¹": 790, "shift_cm⁻¹": 4.1}, {"change": "¹⁵N in place of ¹⁴N at N#9", "wavenumber_cm⁻¹": 773, "shift_cm⁻¹": -12.8}]}], "light_atoms_in_r²SCAN": [{"atom": "C#1", "neighbours_Å": {"N#3": 1.378, "N#4": 1.4, "N#5": 1.403}, "principal_axes": [{"axis": "0.47 0.88 -0.04", "force_constant_eV/Å²": 52.7, "own_wavenumber_cm⁻¹": 1092, "quartiles_cm⁻¹": [660, 1280, 1280]}, {"axis": "-0.02 -0.04 -1.00", "force_constant_eV/Å²": 47.5, "own_wavenumber_cm⁻¹": 1037, "quartiles_cm⁻¹": [610, 1220, 1220]}, {"axis": "0.88 -0.47 0.00", "force_constant_eV/Å²": 20.2, "own_wavenumber_cm⁻¹": 677, "quartiles_cm⁻¹": [540, 720, 740]}]}, {"atom": "B#2", "neighbours_Å": {"N#6": 1.562, "N#7": 1.584, "N#8": 1.588, "N#9": 1.595}, "principal_axes": [{"axis": "-0.44 0.78 0.44", "force_constant_eV/Å²": 22.7, "own_wavenumber_cm⁻¹": 748, "quartiles_cm⁻¹": [630, 740, 840]}, {"axis": "-0.20 0.39 -0.90", "force_constant_eV/Å²": 22.3, "own_wavenumber_cm⁻¹": 743, "quartiles_cm⁻¹": [620, 720, 830]}, {"axis": "0.87 0.49 0.01", "force_constant_eV/Å²": 15.9, "own_wavenumber_cm⁻¹": 627, "quartiles_cm⁻¹": [570, 650, 660]}]}], "bonds_by_method_Å": {"mean from C#1 to N#3, N#4 and N#5": {"r²SCAN": 1.394, "HSE06": 1.389, "PBEsol": 1.391, "RPBE": 1.395, "r²SCAN with harder PAW files at 950 eV": 1.391}, "mean from B#2 to N#6, N#7, N#8 and N#9": {"r²SCAN": 1.582, "HSE06": 1.581, "PBEsol": 1.572, "RPBE": 1.575, "r²SCAN with harder PAW files at 950 eV": 1.579}}, "host_crystal": {"primitive_cell_Å": ["0.0000 0.0000 -2.9061", "3.8027 -6.5865 0.0000", "-7.6055 0.0000 0.0000"], "supercell_matrices": {"84 sites": [[2, 1, 0], [2, -1, -1], [-2, 0, -1]]}}, "run_times": ["r²SCAN relaxation, force constants and local modes, in VASP, in the small cell (84 atoms): 5,256 s on 16 vCPUs (AMD EPYC).", "HSE06 relaxation and displacements, in VASP, in the small cell (84 atoms): 2,073 s on 32 vCPUs (AMD EPYC).", "PBEsol relaxation and displacements, in VASP, in the small cell (84 atoms): 501 s on 16 vCPUs (AMD EPYC).", "RPBE relaxation and displacements, in VASP, in the small cell (84 atoms): 1,011 s on 16 vCPUs (AMD EPYC).", "r²SCAN relaxation and displacements, in VASP, in the small cell, with harder PAW files at 950 eV (84 atoms): 7,761 s on 16 vCPUs (Intel Xeon).", "r²SCAN single point at another spin, in VASP, in the small cell, 2 runs (84 atoms): 138 to 158 s each on 16 vCPUs (AMD EPYC)."]}